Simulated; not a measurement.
{"material": "Pnma Ca₂GeO₄(100) on R-3m RbPrSe₂(10-11)", "family": "junctions of semiconductors and insulators", "design": {"substrate": "RbPrSe2", "film": "Ca2GeO4", "fit": 1}, "method": "One abrupt interface between two stoichiometric slabs in vacuum, at 0 K, with the film strained to the substrate. Indices are on the axes of each space group's standard setting. Each crystal was relaxed beforehand in r²SCAN+rVV10 in VASP. The learned potential PET-MAD ranked its faces and endings, and with D3 chose the arrangement, and but for magnetic metals and some other magnets set the film's thinning and inner displacements and each slab's far face, which DFT holds as they are. r²SCAN+rVV10 in our DFT code (PAW, 480 eV, dipole correction) relaxed up to 6 Å on each side of the interface, and the same atoms of each slab alone, for up to three pairs of endings. The values are those of the pair with the highest work of separation less the cost of its two cuts, which is the potential's less what the bare slabs gain in DFT. Band edges are those of the unstrained bulk crystals in HSE06, plus any spin–orbit shift from r²SCAN in VASP, lined up by the atoms' potentials in each slab's middle, and followed to the interface along any field there.", "check_against_measurements": {"summary": "The valence offsets were compared with published measurements on 103 pairs, whatever face was measured, and the conduction offsets on 40, many of them derived from measured gaps. They were 0.91 and 0.93 eV off (root mean square). Half of the valence offsets were within 0.38 eV, but 19 missed by over 1 eV, and the worst by 3.9 eV. Sorted afterwards, those with a face that is said to be made neutral by a partly filled plane, or with a warning of a field, did no better than predicting no change, and those with a gap of over 6 eV were about 1.2 eV off. The work and the dipole are unchecked. About a fifth of the library was added after this comparison: most of its magnets, ordered alloys and semimetals, every crystal of over 24 atoms, and those with Pr, Nd or a noble gas.", "properties": {"valence offset": {"bar": "missed, with a mean error in a change of 0.92 eV, against a bar of 0.35 and 1.76 for predicting no change", "least_change_taken_as_resolved": "0.95 eV"}, "conduction offset": {"bar": "missed, with a mean error in a change of 0.70 eV, against a bar of 0.35 and 1.42 for predicting no change", "least_change_taken_as_resolved": "0.95 eV"}}}, "warnings": ["The 4f electrons of Pr are held in the core, as for a trivalent atom, by pslibrary's PAW files with an added f projector that was set by agreement with VASP.", "In real RbPrSe₂, 4f levels can lie inside this gap, which may then be narrower, and neither code has them.", "Only those faces of Ca₂GeO₄ that have small cells were tried, so it may have one of lower energy.", "Nothing tests how far the two crystals would react in time, or whether this interface could be grown. Other faces, endings or oxygen contents can give very different values."], "caution": "Some of these results are doubtful; see the notes after them.", "substrate": {"formula": "RbPrSe2", "space_group": "R-3m", "lattice_lengths_A": [4.378, 4.378, 23.768], "face": "(10-11)", "cells_in_the_ending": 2, "outer_planes_before_relaxing": "Rb, Se₂ at 0.9 Å, Pr₂ at 1.9 Å, Se₂ at 2.9 Å", "on_the_relaxed_bare_face": "each element's outermost atom lies at a depth of 0.0 Å for Rb, 0.9 Å for Se and 2.1 Å for Pr", "hse06_gap_eV": 2.51, "r2scan_rvv10_gap_without_spin_orbit_coupling_eV": 2.19, "spin_orbit_coupling_included": true, "bare_ionisation_energy_eV": 4.66, "bare_electron_affinity_eV": 2.15}, "film": {"formula": "Ca2GeO4", "space_group": "Pnma", "lattice_lengths_A": [11.354, 6.769, 5.237], "face": "(100)", "cells_in_the_ending": 1, "outer_planes_before_relaxing": "Ca, O₂ at 0.6 Å, GeO at 1.4 Å, O at 2.0 Å", "on_the_relaxed_bare_face": "each element's outermost atom lies at a depth of 0.0 Å for Ca, 0.3 Å for O and 1.1 Å for Ge", "note": "The lattice lengths are the unstrained crystal's, and the bare levels the strained film's.", "hse06_gap_eV": 5.45, "r2scan_rvv10_gap_without_spin_orbit_coupling_eV": 4.23, "spin_orbit_coupling_included": true, "bare_ionisation_energy_eV": 5.6, "bare_electron_affinity_eV": 0.14}, "fit": "2 cells of Ca₂GeO₄(100) on 2 of RbPrSe₂(10-11), with [011] along [01-1-1], in 70.2 Å² and 152 atoms; the film is strained by +2.3% and −3.2% in the plane and +0.6% along its normal", "values": {"valence_offset_eV": -2.21, "conduction_offset_eV": 0.73, "work_of_separation_J_per_m2": 0.7, "shortest_distance_across_A": 2.51, "interface_dipole_eV": -1.27, "alignment": "straddling (type I), with the lower conduction edge in RbPrSe₂ and the higher valence edge in RbPrSe₂"}, "standard_errors": {}, "definitions": {"valence_offset_eV": "The film's valence edge less the substrate's.", "conduction_offset_eV": "The film's conduction edge less the substrate's.", "work_of_separation_J_per_m2": "The energy to part the interface into two relaxed slabs, with the film still strained.", "shortest_distance_across_A": "The shortest distance between an atom of the substrate and one of the film.", "interface_dipole_eV": "How far joining raises the film's levels against the substrate's, from where a common vacuum level puts them."}, "search": ["the learned potential PET-MAD, with D3's dispersion, relaxed 32 placings, and has a work of separation of 0.78 J/m² for this one", "RbPrSe₂(10-11) is made neutral by a partly filled outer plane, and ends, before relaxing and in 2 cells of its face, in Rb, Se₂ at 0.9 Å, Pr₂ at 1.9 Å, Se₂ at 2.9 Å", "Ca₂GeO₄ ends, before relaxing and in one cell of its face, in Ca, O₂ at 0.6 Å, GeO at 1.4 Å, O at 2.0 Å", "the potential has no spin, and was given La in place of Pr"], "other_endings": [], "bonding": "shortest distance across 2.51 Å (O–Pr, the film's atom first); contacts within 1.17 times their covalent radii and 0.7 Å of both atoms' shortest: O–Pr 1.4 per nm² at 2.51 Å, O–Rb 4.3 per nm² at 2.72–2.85 Å, Ca–Se 4.3 per nm² at 2.90–3.34 Å, Ge–Rb 1.4 per nm² at 3.40 Å", "structure": {"cell_A": [[-2.189, 8.023, 0.0], [-8.756, 0.0, 0.0], [0.0, 0.0, 56.0]], "symbols": "Rb Se Se Pr Pr Se Se Rb Rb Se Se Pr Pr Se Se Rb Rb Se Se Pr Pr Se Se Rb Rb Se Se Pr Pr Se Se Rb Rb Se Se Pr Pr Se Se Rb Ca O O Ge O O Ca Ca O O Ge O O Ca Ca O O Ge O O Ca Ca O O Ge O O Ca Ca O O Ge O O Ca Ca O O Ge O O Ca Ca O O Ge O O Ca Ca O O Ge O O Ca Ca O O Ge O O Ca Ca O O Ge O O Ca Ca O O Ge O O Ca Ca O O Ge O O Ca Ca O O Ge O O Ca Ca O O Ge O O Ca Ca O O Ge O O Ca Ca O O Ge O O Ca", "substrate_atoms": 40, "positions_from_the_learned_potential_A": [[-4.41, 5.21, 7.36], [-2.23, 7.54, 8.27], [-6.53, 7.6, 8.24], [-6.58, 1.02, 9.36], [-2.17, 1.11, 9.41], [-4.4, 3.04, 10.21], [-8.73, 2.97, 10.27], [-2.14, 5.52, 11.07], [-6.61, 5.54, 11.05], [-6.56, 0.04, 12.1], [-2.2, 0.04, 12.11], [-4.38, 1.92, 13.06], [-8.76, 1.92, 13.06], [-2.19, 3.72, 14.05], [-6.57, 3.72, 14.05], [-8.76, 6.23, 14.93], [-4.38, 6.23, 14.93], [-4.38, 0.72, 15.81], [-8.76, 0.72, 15.81], [-2.19, 2.52, 16.8], [-6.57, 2.52, 16.8], [-8.76, 4.32, 17.79], [-4.38, 4.32, 17.79], [-6.57, 6.83, 18.67], [-2.19, 6.83, 18.67], [-2.19, 1.31, 19.55], [-6.57, 1.31, 19.55], [-8.8, 3.13, 20.59], [-4.33, 3.13, 20.61], [-6.56, 5.02, 21.46], [-2.19, 4.88, 21.55], [-4.25, 7.49, 22.45], [-8.83, 7.5, 22.4], [-8.67, 1.97, 23.42], [-4.44, 2.02, 23.45], [-6.63, 4.01, 24.1], [-2.13, 3.5, 24.85], [-4.21, 5.57, 25.17], [-8.89, 5.53, 25.06], [-6.62, 7.79, 25.92], [-9.6, 3.6, 48.64], [-7.5, 3.28, 48.25], [-5.17, 1.44, 48.29], [-6.73, 1.83, 47.57], [-7.88, 0.55, 47.38], [-1.74, 2.67, 46.93], [-4.02, 2.57, 46.47], [-1.21, 0.52, 46.41], [-6.24, 2.38, 45.93], [-8.88, 4.59, 45.42], [-1.26, 3.28, 45.3], [-0.61, 1.83, 44.53], [-2.84, 3.5, 44.57], [-7.08, 1.52, 43.97], [-8.18, 5.51, 43.28], [-7.22, 3.5, 42.64], [-4.99, 1.8, 42.64], [-5.64, 3.25, 41.87], [-7.81, 0.57, 41.83], [-1.95, 2.34, 41.29], [-2.39, 4.53, 40.76], [-8.41, 2.52, 40.76], [-6.11, 2.7, 40.23], [-9.0, 4.47, 39.69], [-2.42, 1.79, 39.66], [-0.84, 1.54, 38.89], [-3.07, 3.24, 38.88], [-2.07, 7.56, 38.24], [-0.97, 3.54, 37.57], [-7.44, 3.25, 36.93], [-5.22, 1.54, 36.92], [-6.79, 1.79, 36.15], [-7.91, 0.46, 36.12], [-1.73, 2.7, 35.58], [-4.03, 2.52, 35.05], [-1.29, 0.52, 35.05], [-6.32, 2.34, 34.52], [-8.9, 4.58, 33.98], [-1.27, 3.25, 33.94], [-0.61, 1.8, 33.17], [-2.84, 3.5, 33.17], [-7.09, 1.5, 32.53], [-8.19, 5.49, 31.88], [-7.21, 3.49, 31.21], [-4.95, 1.86, 31.29], [-5.64, 3.26, 30.48], [-7.81, 0.57, 30.45], [-1.85, 2.31, 29.78], [-2.24, 4.5, 29.47], [-8.34, 2.45, 29.18], [-6.06, 2.66, 28.83], [-8.98, 4.5, 28.58], [-2.27, 1.71, 28.16], [-0.76, 1.27, 27.4], [-2.87, 3.11, 27.21], [-2.01, 7.31, 26.87], [-6.32, 7.61, 48.64], [-4.22, 7.29, 48.25], [-1.89, 5.45, 48.29], [-3.45, 5.84, 47.57], [-4.59, 4.56, 47.38], [-7.21, 6.68, 46.93], [-9.5, 6.59, 46.47], [-6.68, 4.53, 46.41], [-2.95, 6.39, 45.93], [-3.41, 0.58, 45.42], [-6.73, 7.29, 45.3], [-6.08, 5.85, 44.53], [-8.31, 7.52, 44.57], [-3.79, 5.53, 43.97], [-2.71, 1.5, 43.28], [-3.93, 7.51, 42.64], [-1.71, 5.81, 42.64], [-2.36, 7.26, 41.87], [-4.53, 4.58, 41.83], [-7.42, 6.35, 41.29], [-5.67, 0.52, 40.76], [-5.13, 6.53, 40.76], [-2.83, 6.71, 40.23], [-3.53, 0.46, 39.69], [-7.89, 5.8, 39.66], [-6.31, 5.56, 38.89], [-8.54, 7.26, 38.88], [-5.35, 3.54, 38.24], [-6.45, 7.55, 37.57], [-4.16, 7.26, 36.93], [-1.94, 5.55, 36.92], [-3.51, 5.8, 36.15], [-4.62, 4.47, 36.12], [-7.21, 6.71, 35.58], [-9.5, 6.53, 35.05], [-6.76, 4.53, 35.05], [-3.04, 6.35, 34.52], [-3.43, 0.57, 33.98], [-6.74, 7.26, 33.94], [-6.09, 5.81, 33.17], [-8.31, 7.51, 33.17], [-3.8, 5.51, 32.53], [-2.67, 1.51, 31.85], [-3.92, 7.5, 31.23], [-1.72, 5.83, 31.27], [-2.35, 7.27, 30.46], [-4.49, 4.55, 30.21], [-7.36, 6.42, 30.0], [-5.63, 0.52, 29.47], [-5.15, 6.64, 29.42], [-2.85, 6.63, 28.85], [-3.53, 0.54, 28.39], [-7.93, 5.85, 28.39], [-6.38, 5.55, 27.65], [-8.72, 7.31, 27.77], [-4.93, 3.97, 27.48]], "relaxed_positions_A": [[-4.41, 5.21, 7.36], [-2.23, 7.54, 8.27], [-6.53, 7.6, 8.24], [-6.58, 1.02, 9.36], [-2.17, 1.11, 9.41], [-4.4, 3.04, 10.21], [-8.73, 2.97, 10.27], [-2.14, 5.52, 11.07], [-6.61, 5.54, 11.05], [-6.56, 0.04, 12.1], [-2.2, 0.04, 12.11], [-4.38, 1.92, 13.06], [-8.76, 1.92, 13.06], [-2.19, 3.72, 14.05], [-6.57, 3.72, 14.05], [-8.76, 6.23, 14.93], [-4.38, 6.23, 14.93], [-4.38, 0.72, 15.81], [-8.76, 0.72, 15.81], [-2.19, 2.52, 16.8], [-6.57, 2.52, 16.8], [-8.76, 4.32, 17.79], [-4.38, 4.32, 17.79], [-6.57, 6.83, 18.67], [-2.19, 6.83, 18.67], [-2.19, 1.31, 19.55], [-6.57, 1.31, 19.55], [-8.82, 3.11, 20.55], [-4.33, 3.11, 20.56], [-6.57, 5.0, 21.39], [-2.2, 4.84, 21.58], [-4.27, 7.48, 22.41], [-8.85, 7.47, 22.38], [-8.69, 1.94, 23.39], [-4.46, 2.0, 23.39], [-6.64, 3.98, 23.99], [-2.16, 3.54, 24.72], [-4.24, 5.57, 25.11], [-8.86, 5.5, 25.05], [-6.61, 7.78, 25.88], [-9.58, 3.61, 48.6], [-7.48, 3.29, 48.2], [-5.16, 1.45, 48.25], [-6.72, 1.84, 47.53], [-7.86, 0.56, 47.33], [-1.72, 2.68, 46.89], [-4.01, 2.59, 46.43], [-1.19, 0.53, 46.37], [-6.22, 2.4, 45.89], [-8.86, 4.6, 45.38], [-1.24, 3.29, 45.26], [-0.59, 1.85, 44.49], [-2.82, 3.52, 44.53], [-7.06, 1.53, 43.93], [-8.16, 5.53, 43.24], [-7.2, 3.51, 42.59], [-4.97, 1.81, 42.6], [-5.63, 3.27, 41.82], [-7.79, 0.59, 41.79], [-1.93, 2.36, 41.25], [-2.37, 4.54, 40.72], [-8.39, 2.54, 40.72], [-6.1, 2.71, 40.19], [-8.99, 4.48, 39.65], [-2.4, 1.8, 39.61], [-0.82, 1.56, 38.84], [-3.05, 3.26, 38.84], [-2.05, 7.57, 38.2], [-0.96, 3.56, 37.52], [-7.43, 3.26, 36.88], [-5.2, 1.56, 36.88], [-6.77, 1.8, 36.11], [-7.89, 0.47, 36.08], [-1.72, 2.71, 35.53], [-4.01, 2.54, 35.01], [-1.27, 0.53, 35.01], [-6.3, 2.35, 34.48], [-8.89, 4.6, 33.94], [-1.25, 3.27, 33.9], [-0.6, 1.81, 33.13], [-2.82, 3.52, 33.13], [-7.07, 1.52, 32.49], [-8.17, 5.51, 31.83], [-7.2, 3.5, 31.17], [-4.94, 1.88, 31.26], [-5.63, 3.28, 30.43], [-7.78, 0.59, 30.41], [-1.85, 2.33, 29.71], [-2.23, 4.51, 29.43], [-8.33, 2.46, 29.16], [-6.06, 2.66, 28.8], [-8.95, 4.52, 28.6], [-2.25, 1.72, 28.08], [-0.72, 1.26, 27.38], [-2.85, 3.09, 27.08], [-1.97, 7.3, 26.84], [-6.3, 7.62, 48.6], [-4.2, 7.3, 48.2], [-1.87, 5.46, 48.25], [-3.43, 5.86, 47.53], [-4.58, 4.57, 47.33], [-7.2, 6.7, 46.89], [-9.48, 6.6, 46.43], [-6.67, 4.54, 46.37], [-2.94, 6.41, 45.89], [-3.39, 0.59, 45.38], [-6.71, 7.3, 45.26], [-6.06, 5.86, 44.49], [-8.29, 7.53, 44.53], [-3.78, 5.54, 43.93], [-2.69, 1.52, 43.24], [-3.92, 7.53, 42.59], [-1.69, 5.82, 42.6], [-2.34, 7.28, 41.82], [-4.51, 4.6, 41.79], [-7.4, 6.37, 41.25], [-5.66, 0.53, 40.72], [-5.11, 6.55, 40.72], [-2.81, 6.73, 40.19], [-3.51, 0.47, 39.65], [-7.87, 5.82, 39.61], [-6.3, 5.57, 38.84], [-8.52, 7.27, 38.84], [-5.34, 3.56, 38.2], [-6.43, 7.57, 37.52], [-4.14, 7.27, 36.88], [-1.92, 5.57, 36.88], [-3.49, 5.82, 36.11], [-4.61, 4.48, 36.08], [-7.19, 6.72, 35.53], [-9.48, 6.55, 35.01], [-6.75, 4.54, 35.01], [-3.02, 6.37, 34.48], [-3.41, 0.59, 33.94], [-6.72, 7.28, 33.9], [-6.07, 5.82, 33.13], [-8.29, 7.53, 33.13], [-3.78, 5.53, 32.49], [-2.66, 1.52, 31.79], [-3.9, 7.52, 31.19], [-1.7, 5.84, 31.24], [-2.33, 7.28, 30.42], [-4.47, 4.56, 30.18], [-7.31, 6.45, 29.98], [-5.6, 0.53, 29.44], [-5.11, 6.64, 29.36], [-2.82, 6.64, 28.81], [-3.51, 0.55, 28.33], [-7.89, 5.86, 28.38], [-6.34, 5.55, 27.64], [-8.68, 7.31, 27.75], [-4.94, 3.92, 27.39]], "largest_force_eV_per_A": 0.074}, "notes_on_the_results": {"warnings": ["RbPrSe₂'s bare levels, and so the dipole, are those of its partly filled plane, and may be far from a real surface's. So may the line-up, where the crystals hardly bond."]}, "run_times": ["structure search with the learned potential PET-MAD and D3 (152 atoms): 389 s on 16 vCPUs (AMD EPYC).", "r²SCAN+rVV10 potentials and edges of a bulk crystal in our DFT code, 2 runs (4 to 28 atoms): 6 to 8 s each on 16 vCPUs (AMD EPYC).", "HSE06 band edges of a bulk crystal in our DFT code (4 atoms): 21 s on 16 vCPUs (AMD EPYC).", "HSE06 band edges of a bulk crystal in our DFT code (28 atoms): 22 s on 60 vCPUs (AMD EPYC).", "r²SCAN+rVV10 relaxation of a slab in our DFT code, 3 runs (40 to 152 atoms): 44 to 610 s each on 16 vCPUs (AMD EPYC).", "r²SCAN+rVV10 single point of a slab in our DFT code, 3 runs (40 to 152 atoms): 52 to 858 s each on 16 vCPUs (AMD EPYC, Intel Xeon)."]}